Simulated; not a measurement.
{"series": "Ti clusters on bare tetragonal W₂N(001), of the β-Mo₂N type", "what_changes": "the number of atoms", "about": "These values are gathered from the members' own records, and the series may have further members that aren't given here. A pair of members is compared in the methods that have both. The methods disagree on it if two put it in opposite orders, each by more than any stated margin, and it's otherwise too close to tell if one is within that margin. Signs are counted likewise. A percentage is null where the mean size is within the margin. Agreement between methods doesn't show that they're right.", "quantities": [{"quantity": "binding of the last atom, against a lone adatom, in eV", "methods_and_checks": ["Slab DFT in our DFT code, on the lowest flat and heaped clusters that a search with learned potentials and DFT found. Each semilocal method relaxed those, and any hybrid's or VASP's values are single points. A positive binding is a gain. One that breaks or much stretches a bond of the slab counts as reacted, and is used only where no other was found, or where most clusters react. A cluster is heaped if an atom sits on top of others, or stands over 1.2 Å above one and clearly further from the slab, so an upright one counts. Any other is called flat, and can be tilted, puckered or even three-dimensional. Either may be a saddle. This method missed our own marks against measurements. In r²SCAN+rVV10, dimers' binding on metals had a median error of 47% (0.09 eV; always guessing the measured median gives 34%), too strong in 6 of 14, with the right sign in 10 of 11 changes over 0.1 eV. Lone atoms' binding, nearly all on metals, had a median error of 26% (0.53 eV; always guessing the measured median gives 15%), too strong in 21 of 26, with the right sign in 48 of 62 changes over 0.1 eV. Whether the flat cluster of six is the lower gave the observed wetting in 50 of 59 pairs, and wrongly said 'wets' in 9 and 'does not wet' in 0, while guessing that metals alone are wetted gets 50. No nitride, silica or passivated face was among these. The search can miss a form's lowest cluster, and the slab, its mesh or a sheet's cell can be too small. A search of twice the effort from another seed, on 25 random pairs whose surface mostly stays intact, ended over 0.1 eV lower for 8 of 129 structures and as much higher for 1 (by at most 1.2 eV, or 11% of that one's binding against free atoms). It found 6 forms that the first hadn't, and missed 3. With a denser mesh (and a metal one layer thicker) or a wider sheet, the binding per atom of 12 clusters of four against free atoms moved by at most 0.09 eV (2%). Heaped less flat moved by at most 0.11 eV (10% of its mean size), but for one case whose new search missed the lowest heap, by 2.0 eV."], "members": [{"member": "2 atoms", "note": "A reacted structure lies 1.2 eV lower in PBEsol. Its own record lists doubts.", "PBEsol": 0.34, "r²SCAN+rVV10": 0.17, "RPBE": 0.21}, {"member": "3 atoms", "note": "A reacted structure lies 1.0 eV lower in PBEsol. Its own record lists doubts.", "PBEsol": 0.5, "r²SCAN+rVV10": 0.4, "RPBE": 0.39}, {"member": "4 atoms", "note": "A reacted structure lies 0.8 eV lower in PBEsol. Its own record lists doubts.", "PBEsol": 1.17, "r²SCAN+rVV10": 1.14, "RPBE": 1.31}, {"member": "5 atoms", "note": "A reacted structure lies 0.7 eV lower in PBEsol. Its own record lists doubts.", "PBEsol": 0.38, "r²SCAN+rVV10": 0.38, "RPBE": 0.31}, {"member": "6 atoms", "note": "A reacted structure lies 1.3 eV lower in PBEsol. Its own record lists doubts.", "PBEsol": 0.76, "r²SCAN+rVV10": 0.78, "RPBE": 0.69}], "agreement": {"margin": 0.05, "all methods": {"on_each_member's_sign": {"agree": 5, "disagree": 0}, "on_each_pair's_order": {"agree": 8, "disagree": 0, "too_close_to_tell": 2}}, "r²SCAN+rVV10 against PBEsol": {"on_each_member's_sign": {"agree": 5, "disagree": 0}, "on_each_pair's_order": {"agree": 8, "disagree": 0, "too_close_to_tell": 2}, "mean_difference": -0.056, "mean_absolute_difference_as_percent_of_the_mean_size": 10.2, "mean_absolute_difference_in_changes_between_members_as_percent_of_their_mean_size": 23.5}, "RPBE against PBEsol": {"on_each_member's_sign": {"agree": 5, "disagree": 0}, "on_each_pair's_order": {"agree": 9, "disagree": 0, "too_close_to_tell": 1}, "mean_difference": -0.048, "mean_absolute_difference_as_percent_of_the_mean_size": 16.5, "mean_absolute_difference_in_changes_between_members_as_percent_of_their_mean_size": 28.4}}}, {"quantity": "energy per atom over the bulk metal, in eV", "methods_and_checks": ["Slab DFT in our DFT code, on the lowest flat and heaped clusters that a search with learned potentials and DFT found. Each semilocal method relaxed those, and any hybrid's or VASP's values are single points. A positive binding is a gain. One that breaks or much stretches a bond of the slab counts as reacted, and is used only where no other was found, or where most clusters react. A cluster is heaped if an atom sits on top of others, or stands over 1.2 Å above one and clearly further from the slab, so an upright one counts. Any other is called flat, and can be tilted, puckered or even three-dimensional. Either may be a saddle. This method missed our own marks against measurements. In r²SCAN+rVV10, dimers' binding on metals had a median error of 47% (0.09 eV; always guessing the measured median gives 34%), too strong in 6 of 14, with the right sign in 10 of 11 changes over 0.1 eV. Lone atoms' binding, nearly all on metals, had a median error of 26% (0.53 eV; always guessing the measured median gives 15%), too strong in 21 of 26, with the right sign in 48 of 62 changes over 0.1 eV. Whether the flat cluster of six is the lower gave the observed wetting in 50 of 59 pairs, and wrongly said 'wets' in 9 and 'does not wet' in 0, while guessing that metals alone are wetted gets 50. No nitride, silica or passivated face was among these. The search can miss a form's lowest cluster, and the slab, its mesh or a sheet's cell can be too small. A search of twice the effort from another seed, on 25 random pairs whose surface mostly stays intact, ended over 0.1 eV lower for 8 of 129 structures and as much higher for 1 (by at most 1.2 eV, or 11% of that one's binding against free atoms). It found 6 forms that the first hadn't, and missed 3. With a denser mesh (and a metal one layer thicker) or a wider sheet, the binding per atom of 12 clusters of four against free atoms moved by at most 0.09 eV (2%). Heaped less flat moved by at most 0.11 eV (10% of its mean size), but for one case whose new search missed the lowest heap, by 2.0 eV."], "members": [{"member": "2 atoms", "note": "A reacted structure lies 1.2 eV lower in PBEsol. Its own record lists doubts.", "PBEsol": 0.17, "r²SCAN+rVV10": 0.05, "RPBE": 0.34}, {"member": "3 atoms", "note": "A reacted structure lies 1.0 eV lower in PBEsol. Its own record lists doubts.", "PBEsol": 0.06, "r²SCAN+rVV10": -0.06, "RPBE": 0.25}, {"member": "4 atoms", "note": "A reacted structure lies 0.8 eV lower in PBEsol. Its own record lists doubts.", "PBEsol": -0.16, "r²SCAN+rVV10": -0.3, "RPBE": -0.03}, {"member": "5 atoms", "note": "A reacted structure lies 0.7 eV lower in PBEsol. Its own record lists doubts.", "PBEsol": -0.14, "r²SCAN+rVV10": -0.29, "RPBE": 0.0}, {"member": "6 atoms", "note": "A reacted structure lies 1.3 eV lower in PBEsol. Its own record lists doubts.", "PBEsol": -0.19, "r²SCAN+rVV10": -0.35, "RPBE": -0.04}], "agreement": {"margin": 0.04, "all methods": {"on_each_member's_sign": {"agree": 1, "disagree": 1, "too_close_to_tell": 3}, "on_each_pair's_order": {"agree": 7, "disagree": 0, "too_close_to_tell": 3}}, "r²SCAN+rVV10 against PBEsol": {"on_each_member's_sign": {"agree": 4, "disagree": 1}, "on_each_pair's_order": {"agree": 8, "disagree": 0, "too_close_to_tell": 2}, "mean_difference": -0.138, "mean_absolute_difference_as_percent_of_the_mean_size": 95.8, "mean_absolute_difference_in_changes_between_members_as_percent_of_their_mean_size": 11.7}, "RPBE against PBEsol": {"on_each_member's_sign": {"agree": 2, "disagree": 0, "too_close_to_tell": 3}, "on_each_pair's_order": {"agree": 7, "disagree": 0, "too_close_to_tell": 3}, "mean_difference": 0.156, "mean_absolute_difference_as_percent_of_the_mean_size": 108.3, "mean_absolute_difference_in_changes_between_members_as_percent_of_their_mean_size": 16.0}}}, {"quantity": "heaped less flat, for the whole cluster (positive if flat is lower), in eV", "methods_and_checks": ["Slab DFT in our DFT code, on the lowest flat and heaped clusters that a search with learned potentials and DFT found. Each semilocal method relaxed those, and any hybrid's or VASP's values are single points. A positive binding is a gain. One that breaks or much stretches a bond of the slab counts as reacted, and is used only where no other was found, or where most clusters react. A cluster is heaped if an atom sits on top of others, or stands over 1.2 Å above one and clearly further from the slab, so an upright one counts. Any other is called flat, and can be tilted, puckered or even three-dimensional. Either may be a saddle. This method missed our own marks against measurements. In r²SCAN+rVV10, dimers' binding on metals had a median error of 47% (0.09 eV; always guessing the measured median gives 34%), too strong in 6 of 14, with the right sign in 10 of 11 changes over 0.1 eV. Lone atoms' binding, nearly all on metals, had a median error of 26% (0.53 eV; always guessing the measured median gives 15%), too strong in 21 of 26, with the right sign in 48 of 62 changes over 0.1 eV. Whether the flat cluster of six is the lower gave the observed wetting in 50 of 59 pairs, and wrongly said 'wets' in 9 and 'does not wet' in 0, while guessing that metals alone are wetted gets 50. No nitride, silica or passivated face was among these. The search can miss a form's lowest cluster, and the slab, its mesh or a sheet's cell can be too small. A search of twice the effort from another seed, on 25 random pairs whose surface mostly stays intact, ended over 0.1 eV lower for 8 of 129 structures and as much higher for 1 (by at most 1.2 eV, or 11% of that one's binding against free atoms). It found 6 forms that the first hadn't, and missed 3. With a denser mesh (and a metal one layer thicker) or a wider sheet, the binding per atom of 12 clusters of four against free atoms moved by at most 0.09 eV (2%). Heaped less flat moved by at most 0.11 eV (10% of its mean size), but for one case whose new search missed the lowest heap, by 2.0 eV."], "members": [{"member": "4 atoms", "note": "A reacted structure lies 0.8 eV lower in PBEsol. Its own record lists doubts.", "PBEsol": 3.19, "r²SCAN+rVV10": 2.99, "RPBE": 2.62}, {"member": "5 atoms", "note": "A reacted structure lies 0.7 eV lower in PBEsol. Its own record lists doubts.", "PBEsol": 0.86, "r²SCAN+rVV10": 1.16, "RPBE": 0.84}, {"member": "6 atoms", "note": "A reacted structure lies 1.3 eV lower in PBEsol. Its own record lists doubts.", "PBEsol": 1.17, "r²SCAN+rVV10": 1.55, "RPBE": 1.17}], "agreement": {"margin": 0.05, "all methods": {"on_each_member's_sign": {"agree": 3, "disagree": 0}, "on_each_pair's_order": {"agree": 3, "disagree": 0}}, "r²SCAN+rVV10 against PBEsol": {"on_each_member's_sign": {"agree": 3, "disagree": 0}, "on_each_pair's_order": {"agree": 3, "disagree": 0}, "mean_difference": 0.16, "mean_absolute_difference_as_percent_of_the_mean_size": 16.9, "mean_absolute_difference_in_changes_between_members_as_percent_of_their_mean_size": 24.9}, "RPBE against PBEsol": {"on_each_member's_sign": {"agree": 3, "disagree": 0}, "on_each_pair's_order": {"agree": 3, "disagree": 0}, "mean_difference": -0.197, "mean_absolute_difference_as_percent_of_the_mean_size": 11.3, "mean_absolute_difference_in_changes_between_members_as_percent_of_their_mean_size": 24.5}}}]}